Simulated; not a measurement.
{"series": "A free film of a compound in the phase wurtzite (P6₃mc) with (10-10) faces, 6 layers of cations thick, in a 2×1 cell, at its crystal's own lattice, with 3 × (HF taken up) on each face of the cell", "what_changes": "the compound", "about": "These values are gathered from the members' own records, and the series may have further members that aren't given here. A pair of members is compared in the methods that have both. The methods disagree on it if two put it in opposite orders, each by more than any stated margin, and it's otherwise too close to tell if one is within that margin. Signs are counted likewise. A percentage is null where the mean size is within the margin. Agreement between methods doesn't show that they're right.", "quantities": [{"quantity": "the mean surface energy of its two faces, against free HF at 0 K, in J/m²", "methods_and_checks": ["Single points, in VASP unless another code is named, on r²SCAN+rVV10 structures that the learned potential PET-MAD searched, at 0 K with static nuclei. One-shot HSE06 is HSE06's energy and levels on r²SCAN+rVV10's orbitals, without self-consistency. It hasn't been checked against measurements. A search with twice the effort, from another seed, found a lower form, by over 0.02 J/m², in 3 of 34 films with an ending or moved ions that keep their phase. The largest gain was 0.09 J/m², or 8% of their mean surface energy. The records give the forms so found, but a film with no such start may have missed as much."], "members": [{"member": "AlN", "note": "Some of its molecules are on no cation, and its levels depend on how those are turned, so they aren't compared.", "r²SCAN+rVV10": -1.52, "r²SCAN": -1.587, "PBEsol": -1.405, "LDA": -1.702, "one-shot HSE06": -1.404}, {"member": "GaN", "note": "Some of its molecules are on no cation, and its levels depend on how those are turned, so they aren't compared.", "r²SCAN+rVV10": -0.968, "r²SCAN": -1.056, "PBEsol": -0.955, "LDA": -1.208, "one-shot HSE06": -0.939}, {"member": "ZnO", "note": "It lies on another cut of the crystal than the one that breaks the fewest bonds, on which it ended higher or left its phase. Its cut leaves part of a rumpled layer on each face, so each of its layers here joins parts of two. Like films may lie on either cut, and a difference between them can be mainly due to that. The bare film that its change counts from lies on another cut of the crystal, so that change includes rearranging the film from one cut to the other.", "r²SCAN+rVV10": -0.905, "r²SCAN": -0.945, "PBEsol": -0.868, "LDA": -1.206, "one-shot HSE06": -0.839}], "agreement": {"margin": 0.02, "all methods": {"on_each_member's_sign": {"agree": 3, "disagree": 0}, "on_each_pair's_order": {"agree": 2, "disagree": 0, "too_close_to_tell": 1}}, "r²SCAN against r²SCAN+rVV10": {"on_each_member's_sign": {"agree": 3, "disagree": 0}, "on_each_pair's_order": {"agree": 3, "disagree": 0}, "mean_difference": -0.065, "mean_absolute_difference_as_percent_of_the_mean_size": 5.7, "mean_absolute_difference_in_changes_between_members_as_percent_of_their_mean_size": 7.8}, "PBEsol against r²SCAN+rVV10": {"on_each_member's_sign": {"agree": 3, "disagree": 0}, "on_each_pair's_order": {"agree": 3, "disagree": 0}, "mean_difference": 0.055, "mean_absolute_difference_as_percent_of_the_mean_size": 4.9, "mean_absolute_difference_in_changes_between_members_as_percent_of_their_mean_size": 16.6}, "LDA against r²SCAN+rVV10": {"on_each_member's_sign": {"agree": 3, "disagree": 0}, "on_each_pair's_order": {"agree": 2, "disagree": 0, "too_close_to_tell": 1}, "mean_difference": -0.241, "mean_absolute_difference_as_percent_of_the_mean_size": 21.3, "mean_absolute_difference_in_changes_between_members_as_percent_of_their_mean_size": 19.3}, "one-shot HSE06 against r²SCAN+rVV10": {"on_each_member's_sign": {"agree": 3, "disagree": 0}, "on_each_pair's_order": {"agree": 3, "disagree": 0}, "mean_difference": 0.0703, "mean_absolute_difference_as_percent_of_the_mean_size": 6.2, "mean_absolute_difference_in_changes_between_members_as_percent_of_their_mean_size": 14.1}}}, {"quantity": "the film's energy over the compound's usual crystal, against free HF at 0 K, in meV per cation", "methods_and_checks": ["Single points, in VASP unless another code is named, on r²SCAN+rVV10 structures that the learned potential PET-MAD searched, at 0 K with static nuclei. One-shot HSE06 is HSE06's energy and levels on r²SCAN+rVV10's orbitals, without self-consistency. It hasn't been checked against measurements. A search with twice the effort, from another seed, found a lower form, by over 0.02 J/m², in 3 of 34 films with an ending or moved ions that keep their phase. The largest gain was 0.09 J/m², or 8% of their mean surface energy. The records give the forms so found, but a film with no such start may have missed as much."], "members": [{"member": "AlN", "note": "Some of its molecules are on no cation, and its levels depend on how those are turned, so they aren't compared.", "r²SCAN+rVV10": -243.7, "r²SCAN": -254.5, "PBEsol": -225.2, "LDA": -273.0, "one-shot HSE06": -225.1}, {"member": "GaN", "note": "Some of its molecules are on no cation, and its levels depend on how those are turned, so they aren't compared.", "r²SCAN+rVV10": -166.4, "r²SCAN": -181.6, "PBEsol": -164.2, "LDA": -207.7, "one-shot HSE06": -161.4}, {"member": "ZnO", "note": "It lies on another cut of the crystal than the one that breaks the fewest bonds, on which it ended higher or left its phase. Its cut leaves part of a rumpled layer on each face, so each of its layers here joins parts of two. Like films may lie on either cut, and a difference between them can be mainly due to that. The bare film that its change counts from lies on another cut of the crystal, so that change includes rearranging the film from one cut to the other.", "r²SCAN+rVV10": -158.1, "r²SCAN": -165.1, "PBEsol": -151.6, "LDA": -210.7, "one-shot HSE06": -146.7}], "agreement": {"margin": 3.0, "all methods": {"on_each_member's_sign": {"agree": 3, "disagree": 0}, "on_each_pair's_order": {"agree": 2, "disagree": 0, "too_close_to_tell": 1}}, "r²SCAN against r²SCAN+rVV10": {"on_each_member's_sign": {"agree": 3, "disagree": 0}, "on_each_pair's_order": {"agree": 3, "disagree": 0}, "mean_difference": -11.0, "mean_absolute_difference_as_percent_of_the_mean_size": 5.8, "mean_absolute_difference_in_changes_between_members_as_percent_of_their_mean_size": 9.6}, "PBEsol against r²SCAN+rVV10": {"on_each_member's_sign": {"agree": 3, "disagree": 0}, "on_each_pair's_order": {"agree": 3, "disagree": 0}, "mean_difference": 9.07, "mean_absolute_difference_as_percent_of_the_mean_size": 4.8, "mean_absolute_difference_in_changes_between_members_as_percent_of_their_mean_size": 19.0}, "LDA against r²SCAN+rVV10": {"on_each_member's_sign": {"agree": 3, "disagree": 0}, "on_each_pair's_order": {"agree": 2, "disagree": 0, "too_close_to_tell": 1}, "mean_difference": -41.1, "mean_absolute_difference_as_percent_of_the_mean_size": 21.7, "mean_absolute_difference_in_changes_between_members_as_percent_of_their_mean_size": 27.2}, "one-shot HSE06 against r²SCAN+rVV10": {"on_each_member's_sign": {"agree": 3, "disagree": 0}, "on_each_pair's_order": {"agree": 3, "disagree": 0}, "mean_difference": 11.7, "mean_absolute_difference_as_percent_of_the_mean_size": 6.2, "mean_absolute_difference_in_changes_between_members_as_percent_of_their_mean_size": 15.9}}}, {"quantity": "the energy of the change from the bare film, against free HF at 0 K, in eV for each (HF taken up)", "methods_and_checks": ["Single points, in VASP unless another code is named, on r²SCAN+rVV10 structures that the learned potential PET-MAD searched, at 0 K with static nuclei. One-shot HSE06 is HSE06's energy and levels on r²SCAN+rVV10's orbitals, without self-consistency. It hasn't been checked against measurements. A search with twice the effort, from another seed, found a lower form, by over 0.02 J/m², in 3 of 34 films with an ending or moved ions that keep their phase. The largest gain was 0.09 J/m², or 8% of their mean surface energy. The records give the forms so found, but a film with no such start may have missed as much."], "members": [{"member": "AlN", "note": "Some of its molecules are on no cation, and its levels depend on how those are turned, so they aren't compared.", "r²SCAN+rVV10": -2.67, "r²SCAN": -2.588, "PBEsol": -2.411, "LDA": -2.672, "one-shot HSE06": -2.417}, {"member": "GaN", "note": "Some of its molecules are on no cation, and its levels depend on how those are turned, so they aren't compared.", "r²SCAN+rVV10": -2.106, "r²SCAN": -2.016, "PBEsol": -1.874, "LDA": -2.148, "one-shot HSE06": -1.877}, {"member": "ZnO", "note": "It lies on another cut of the crystal than the one that breaks the fewest bonds, on which it ended higher or left its phase. Its cut leaves part of a rumpled layer on each face, so each of its layers here joins parts of two. Like films may lie on either cut, and a difference between them can be mainly due to that. The bare film that its change counts from lies on another cut of the crystal, so that change includes rearranging the film from one cut to the other.", "r²SCAN+rVV10": -1.536, "r²SCAN": -1.442, "PBEsol": -1.305, "LDA": -1.635, "one-shot HSE06": -1.292}], "agreement": {"margin": 0.03, "all methods": {"on_each_member's_sign": {"agree": 3, "disagree": 0}, "on_each_pair's_order": {"agree": 3, "disagree": 0}}, "r²SCAN against r²SCAN+rVV10": {"on_each_member's_sign": {"agree": 3, "disagree": 0}, "on_each_pair's_order": {"agree": 3, "disagree": 0}, "mean_difference": 0.0887, "mean_absolute_difference_as_percent_of_the_mean_size": 4.2, "mean_absolute_difference_in_changes_between_members_as_percent_of_their_mean_size": 1.1}, "PBEsol against r²SCAN+rVV10": {"on_each_member's_sign": {"agree": 3, "disagree": 0}, "on_each_pair's_order": {"agree": 3, "disagree": 0}, "mean_difference": 0.241, "mean_absolute_difference_as_percent_of_the_mean_size": 11.4, "mean_absolute_difference_in_changes_between_members_as_percent_of_their_mean_size": 2.5}, "LDA against r²SCAN+rVV10": {"on_each_member's_sign": {"agree": 3, "disagree": 0}, "on_each_pair's_order": {"agree": 3, "disagree": 0}, "mean_difference": -0.0477, "mean_absolute_difference_as_percent_of_the_mean_size": 2.3, "mean_absolute_difference_in_changes_between_members_as_percent_of_their_mean_size": 8.6}, "one-shot HSE06 against r²SCAN+rVV10": {"on_each_member's_sign": {"agree": 3, "disagree": 0}, "on_each_pair's_order": {"agree": 3, "disagree": 0}, "mean_difference": 0.242, "mean_absolute_difference_as_percent_of_the_mean_size": 11.5, "mean_absolute_difference_in_changes_between_members_as_percent_of_their_mean_size": 2.1}}}, {"quantity": "the mean surface stress, in N/m", "methods_and_checks": ["Single points, in VASP unless another code is named, on r²SCAN+rVV10 structures that the learned potential PET-MAD searched, at 0 K with static nuclei. One-shot HSE06 is HSE06's energy and levels on r²SCAN+rVV10's orbitals, without self-consistency. It hasn't been checked against measurements. A search with twice the effort, from another seed, found a lower form, by over 0.02 J/m², in 3 of 34 films with an ending or moved ions that keep their phase. The largest gain was 0.09 J/m², or 8% of their mean surface energy. The records give the forms so found, but a film with no such start may have missed as much."], "members": [{"member": "AlN", "note": "Some of its molecules are on no cation, and its levels depend on how those are turned, so they aren't compared.", "r²SCAN+rVV10": -1.03}, {"member": "GaN", "note": "Some of its molecules are on no cation, and its levels depend on how those are turned, so they aren't compared.", "r²SCAN+rVV10": -0.71}, {"member": "ZnO", "note": "It lies on another cut of the crystal than the one that breaks the fewest bonds, on which it ended higher or left its phase. Its cut leaves part of a rumpled layer on each face, so each of its layers here joins parts of two. Like films may lie on either cut, and a difference between them can be mainly due to that. The bare film that its change counts from lies on another cut of the crystal, so that change includes rearranging the film from one cut to the other.", "r²SCAN+rVV10": -0.78}]}, {"quantity": "the polar shift in the film's middle, as a percentage of the crystal's", "methods_and_checks": ["Single points, in VASP unless another code is named, on r²SCAN+rVV10 structures that the learned potential PET-MAD searched, at 0 K with static nuclei. One-shot HSE06 is HSE06's energy and levels on r²SCAN+rVV10's orbitals, without self-consistency. It hasn't been checked against measurements. A search with twice the effort, from another seed, found a lower form, by over 0.02 J/m², in 3 of 34 films with an ending or moved ions that keep their phase. The largest gain was 0.09 J/m², or 8% of their mean surface energy. The records give the forms so found, but a film with no such start may have missed as much. With hydrogen on the faces, the levels depend on which of several nearly tied arrangements is lowest. In 33 of our first 94 watered films with several forms, those within 0.1 eV of each other differed by over 0.5 eV in the vacuum's step, and by up to 1.9 eV, or 30% of an ionisation energy."], "members": [{"member": "AlN", "note": "Some of its molecules are on no cation, and its levels depend on how those are turned, so they aren't compared.", "r²SCAN+rVV10": 100.0}, {"member": "GaN", "note": "Some of its molecules are on no cation, and its levels depend on how those are turned, so they aren't compared.", "r²SCAN+rVV10": 100.0}, {"member": "ZnO", "note": "It lies on another cut of the crystal than the one that breaks the fewest bonds, on which it ended higher or left its phase. Its cut leaves part of a rumpled layer on each face, so each of its layers here joins parts of two. Like films may lie on either cut, and a difference between them can be mainly due to that. The bare film that its change counts from lies on another cut of the crystal, so that change includes rearranging the film from one cut to the other.", "r²SCAN+rVV10": 100.0}]}]}